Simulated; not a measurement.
{"series": "Sn clusters on Pt(111)", "what_changes": "the number of atoms", "about": "These values are gathered from the members' own records, and the series may have further members that aren't given here. A pair of members is compared in the methods that have both. The methods disagree on it if two put it in opposite orders, each by more than any stated margin, and it's otherwise too close to tell if one is within that margin. Signs are counted likewise. A percentage is null where the mean size is within the margin. Agreement between methods doesn't show that they're right.", "quantities": [{"quantity": "binding of the last atom, against a lone adatom, in eV", "methods_and_checks": ["Slab DFT in our DFT code, on the lowest flat and heaped clusters that a search with learned potentials and DFT found. Each semilocal method relaxed those, and any hybrid's or VASP's values are single points. A positive binding is a gain. One that breaks or much stretches a bond of the slab counts as reacted, and is used only where no other was found, or where most clusters react. A cluster is heaped if an atom sits on top of others, or stands over 1.2 Å above one and clearly further from the slab, so an upright one counts. Any other is called flat, and can be tilted, puckered or even three-dimensional. Either may be a saddle. This method missed our own marks against measurements. In r²SCAN+rVV10, dimers' binding on metals had a median error of 47% (0.09 eV; always guessing the measured median gives 34%), too strong in 6 of 14, with the right sign in 10 of 11 changes over 0.1 eV. Lone atoms' binding, nearly all on metals, had a median error of 26% (0.53 eV; always guessing the measured median gives 15%), too strong in 21 of 26, with the right sign in 48 of 62 changes over 0.1 eV. Whether the flat cluster of six is the lower gave the observed wetting in 50 of 59 pairs, and wrongly said 'wets' in 9 and 'does not wet' in 0, while guessing that metals alone are wetted gets 50. No nitride, silica or passivated face was among these. The search can miss a form's lowest cluster, and the slab, its mesh or a sheet's cell can be too small. A search of twice the effort from another seed, on 25 random pairs whose surface mostly stays intact, ended over 0.1 eV lower for 8 of 129 structures and as much higher for 1 (by at most 1.2 eV, or 11% of that one's binding against free atoms). It found 6 forms that the first hadn't, and missed 3. With a denser mesh (and a metal one layer thicker) or a wider sheet, the binding per atom of 12 clusters of four against free atoms moved by at most 0.09 eV (2%). Heaped less flat moved by at most 0.11 eV (10% of its mean size), but for one case whose new search missed the lowest heap, by 2.0 eV."], "members": [{"member": "2 atoms", "note": "Its own record lists doubts.", "r²SCAN+rVV10": -0.23, "RPBE": -0.23, "PBEsol": -0.22}, {"member": "3 atoms", "note": "Its own record lists doubts.", "r²SCAN+rVV10": -0.33, "RPBE": -0.34, "PBEsol": -0.31}, {"member": "4 atoms", "note": "Its own record lists doubts.", "r²SCAN+rVV10": -0.44, "RPBE": -0.46, "PBEsol": -0.4}, {"member": "5 atoms", "note": "Its own record lists doubts.", "r²SCAN+rVV10": -0.45, "RPBE": -0.49, "PBEsol": -0.42}, {"member": "6 atoms", "note": "Its own record lists doubts.", "r²SCAN+rVV10": -1.13, "RPBE": -1.1, "PBEsol": -0.93}], "agreement": {"margin": 0.05, "all methods": {"on_each_member's_sign": {"agree": 5, "disagree": 0}, "on_each_pair's_order": {"agree": 9, "disagree": 0, "too_close_to_tell": 1}}, "RPBE against r²SCAN+rVV10": {"on_each_member's_sign": {"agree": 5, "disagree": 0}, "on_each_pair's_order": {"agree": 9, "disagree": 0, "too_close_to_tell": 1}, "mean_difference": -0.008, "mean_absolute_difference_as_percent_of_the_mean_size": 3.9, "mean_absolute_difference_in_changes_between_members_as_percent_of_their_mean_size": 8.3}, "PBEsol against r²SCAN+rVV10": {"on_each_member's_sign": {"agree": 5, "disagree": 0}, "on_each_pair's_order": {"agree": 9, "disagree": 0, "too_close_to_tell": 1}, "mean_difference": 0.06, "mean_absolute_difference_as_percent_of_the_mean_size": 11.6, "mean_absolute_difference_in_changes_between_members_as_percent_of_their_mean_size": 20.8}}}, {"quantity": "heaped less flat, for the whole cluster (positive if flat is lower), in eV", "methods_and_checks": ["Slab DFT in our DFT code, on the lowest flat and heaped clusters that a search with learned potentials and DFT found. Each semilocal method relaxed those, and any hybrid's or VASP's values are single points. A positive binding is a gain. One that breaks or much stretches a bond of the slab counts as reacted, and is used only where no other was found, or where most clusters react. A cluster is heaped if an atom sits on top of others, or stands over 1.2 Å above one and clearly further from the slab, so an upright one counts. Any other is called flat, and can be tilted, puckered or even three-dimensional. Either may be a saddle. This method missed our own marks against measurements. In r²SCAN+rVV10, dimers' binding on metals had a median error of 47% (0.09 eV; always guessing the measured median gives 34%), too strong in 6 of 14, with the right sign in 10 of 11 changes over 0.1 eV. Lone atoms' binding, nearly all on metals, had a median error of 26% (0.53 eV; always guessing the measured median gives 15%), too strong in 21 of 26, with the right sign in 48 of 62 changes over 0.1 eV. Whether the flat cluster of six is the lower gave the observed wetting in 50 of 59 pairs, and wrongly said 'wets' in 9 and 'does not wet' in 0, while guessing that metals alone are wetted gets 50. No nitride, silica or passivated face was among these. The search can miss a form's lowest cluster, and the slab, its mesh or a sheet's cell can be too small. A search of twice the effort from another seed, on 25 random pairs whose surface mostly stays intact, ended over 0.1 eV lower for 8 of 129 structures and as much higher for 1 (by at most 1.2 eV, or 11% of that one's binding against free atoms). It found 6 forms that the first hadn't, and missed 3. With a denser mesh (and a metal one layer thicker) or a wider sheet, the binding per atom of 12 clusters of four against free atoms moved by at most 0.09 eV (2%). Heaped less flat moved by at most 0.11 eV (10% of its mean size), but for one case whose new search missed the lowest heap, by 2.0 eV."], "members": [{"member": "3 atoms", "note": "Its own record lists doubts.", "r²SCAN+rVV10": 2.87, "RPBE": 2.46, "PBEsol": 2.73}, {"member": "4 atoms", "note": "Its own record lists doubts.", "r²SCAN+rVV10": 2.52, "RPBE": 2.15, "PBEsol": 2.28}, {"member": "5 atoms", "note": "Its own record lists doubts.", "r²SCAN+rVV10": 2.45, "RPBE": 2.07, "PBEsol": 2.2}, {"member": "6 atoms", "note": "Its own record lists doubts.", "r²SCAN+rVV10": 1.8, "RPBE": 1.51, "PBEsol": 1.72}], "agreement": {"margin": 0.05, "all methods": {"on_each_member's_sign": {"agree": 4, "disagree": 0}, "on_each_pair's_order": {"agree": 6, "disagree": 0}}, "RPBE against r²SCAN+rVV10": {"on_each_member's_sign": {"agree": 4, "disagree": 0}, "on_each_pair's_order": {"agree": 6, "disagree": 0}, "mean_difference": -0.363, "mean_absolute_difference_as_percent_of_the_mean_size": 15.0, "mean_absolute_difference_in_changes_between_members_as_percent_of_their_mean_size": 11.3}, "PBEsol against r²SCAN+rVV10": {"on_each_member's_sign": {"agree": 4, "disagree": 0}, "on_each_pair's_order": {"agree": 6, "disagree": 0}, "mean_difference": -0.178, "mean_absolute_difference_as_percent_of_the_mean_size": 7.4, "mean_absolute_difference_in_changes_between_members_as_percent_of_their_mean_size": 18.6}}}]}